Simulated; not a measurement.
{"formula": "TlCu6O8Br", "space_group": "Fm-3m", "property": "Bader charges", "method": {"name": "r²SCAN, with Bader's analysis of the density", "program": "our DFT code", "known_error": "In our tests on over 100 crystals, our DFT code's and VASP's mean charges of an element differed by 0.01 e in the median, and by about 0.3 e at most, in perchlorates, where our DFT code's match a calculation with all the electrons."}, "notes": ["A Bader charge is not an oxidation state: in a salt it's usually smaller, and in an alloy it also counts how the atoms share the space.", "Our own script averages the atoms' charges, and gives any maximum of the density on a bond between two like atoms of a non-metal or metalloid to those atoms.", "Electrons between the atoms, as in an electride, count as an atom's unless the density has a maximum there.", "The values leave out spin–orbit coupling.", "The remaining notes are on the crystal's structure and ground state.", "Without a U, r²SCAN can turn an insulating oxide or halide with moments into a metal.", "r²SCAN can give a metal moments that are too large, or that the real one lacks, and can choose the wrong order."], "caution": "The crystal's structure or ground state is in some doubt; see the notes after the results.", "structure": {"cell": {"a": 9.191}, "sites": [["Tl", "4a", 0, 0, 0], ["Cu", "24d", 0, 0.25, 0.25], ["Br", "4b", 0.5, 0.5, 0.5], ["O", "32f", 0.1453, 0.1453, 0.1453]], "relaxed_in": "r²SCAN", "starting_structure": "a guess, made by putting other elements into a structure that a learned potential had relaxed, and scaling its cell"}, "values": {"mean_charges_e": {"Tl": 1.69, "Cu": 1.2, "Br": -0.7, "O": -1.03}, "mean_basin_volumes_Å3": {"Tl": 13.8, "Cu": 10.3, "Br": 31.4, "O": 10.9}}, "ground_state": {"method": "r²SCAN", "program": "our DFT code", "energy_above_hull_meV_per_atom": 0, "magnetic_order": "ferrimagnetic", "kind_of_order_is_decided_in_this_method": false}, "notes_on_the_results": {"notes": ["The remaining notes are on the crystal's structure and ground state.", "The magnetic order is undecided, since the lowest states are too close to rank with confidence.", "In its magnetic order, a distortion strains the crystal by up to 0.4% and shifts atoms by up to 0.03 Å, which is averaged out in the structure that is given."]}, "run_times": {"this_property": ["Our DFT code, r²SCAN single point with Bader charges (16 atoms, 8×8×8 k-mesh, spin-polarised): 92 s on 16 vCPUs (Intel Xeon)."]}}